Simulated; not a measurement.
{"formula": "Y6Pt2Zn", "space_group": "Immm", "property": "plasma frequency and Fermi velocity", "method": {"name": "r²SCAN", "program": "The DFT code and BoltzTraP2 26.3.1", "known_error": "In our tests on 28 metals, its plasma frequencies missed the measured ones by 13% in the median and were mostly too high, most of all in the magnets Fe and FeSn, at 1.7 and 2.6 times the measured."}, "notes": ["BoltzTraP2 interpolated the bands from 1530 irreducible k-points. The sums over the Fermi surface are at 300 K, without spin–orbit coupling. The plasma frequency is Drude's, unscreened. All electrons are taken to have one mean free path λ, which isn't calculated. Correlations that make electrons heavier are left out."], "values": {"plasma_frequency_eV": 1.71, "rms_fermi_velocity_1e5_m_per_s": 1.73, "resistivity_times_mean_free_path_1e-16_ohm_m2": 32.1, "lowest_plasma_frequency_eV": 1.68, "highest_plasma_frequency_eV": 1.74, "resistivity_times_mean_free_path_along_best_axis_1e-16_ohm_m2": 31.2, "resistivity_times_mean_free_path_along_worst_axis_1e-16_ohm_m2": 33.6}, "structure": {"cell": {"a": 9.407, "b": 9.686, "c": 10.284}, "sites": [["Y", "8l", 0, 0.3073, 0.2382], ["Y", "8m", 0.1986, 0, 0.1678], ["Y", "8n", 0.2837, 0.3222, 0], ["Pt", "4g", 0, 0.1641, 0], ["Pt", "4i", 0, 0, 0.3654], ["Zn", "2b", 0, 0.5, 0.5], ["Zn", "2d", 0.5, 0, 0.5]], "relaxed_in": "r²SCAN", "starting_structure": "a guess, made by putting other elements into a known structure and scaling its cell"}, "ground_state": {"method": "r²SCAN", "program": "dft", "energy_above_hull_meV_per_atom": 40, "magnetic_order": "none"}, "notes_on_the_results": {"notes": ["The plasma frequency is 1.74 eV along a, 1.71 along c and 1.68 along b, with a root mean square of 1.71. On their own k-mesh, these sums have 0.97 states per eV and atom at the Fermi level.", "The resistivity times λ is 31.2 × 10⁻¹⁶ Ω m² along c, 31.6 along a and 33.6 along b, with a harmonic mean of 32.1."]}, "run_times": {"this_property": ["r²SCAN single point with band energies, 10 runs (18 atoms, 96 k-points): from 14 s (bands at 89 k-points) to 2.0 min (bands at 765 k-points) on 16 vCPUs, summing to 10 min.", "BoltzTraP2, band interpolation and Boltzmann transport, 5 runs (18 atoms, 9 bands): from 2 s (38 irreducible k-points) to 12 s (1,530 irreducible k-points) on 4 vCPUs (AMD EPYC), summing to 23 s.", "Together these used 2.8 vCPU-hours."]}}